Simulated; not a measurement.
{"material": "amorphous Si₄₀La₃₃Sc₂₇ oxynitride with 22% N", "family": "silicate, aluminate and oxynitride glasses", "design": {"Al": 0, "Mg": 0, "Sr": 0, "La": 33, "Y": 0, "Sc": 27, "Ta": 0, "Ti": 0, "nitrogen": 22}, "nominal_atomic_percent": {"Si": 15.8, "La": 13.04, "Sc": 10.66, "O": 47.19, "N": 13.31}, "method": "One small cell of this glass, which a learned potential quenched from the melt. r²SCAN in the DFT code relaxed the atoms without spin, in a cell whose volume the potential had set, and HSE06 was run on the result. A gap lies between a cell's highest filled and lowest empty levels at Γ, so tail and defect states count. The formation energy is from the elements' crystals and O₂ and N₂ molecules, with no correction. The quench is many orders of magnitude faster than any real melt's, and the glass has no hydrogen or pores, so a deposited film may be denser or lighter. This composition may crystallise, unmix or lose nitrogen when it is really melted.", "check_against_measurements": "None of these values has been checked against measurements.", "atoms_in_the_cell": {"La": 11, "N": 10, "O": 39, "Sc": 9, "Si": 12}, "shows_crystalline_order": false, "formation_energy_ev_per_atom": -3.048, "r2scan_gap_ev": 3.727, "hse06_gap_ev": 4.732, "relaxation": {"converged": true, "steps": 7, "energy_change_ev": -0.158, "largest_force_left_ev_per_angstrom": 0.016}, "structure_from_the_learned_potential": {"cubic_cell_side_angstrom": 10.385, "positions_angstrom": {"La": [[9.295, 7.925, 2.416], [7.004, 4.827, 4.341], [3.967, 3.144, 3.341], [8.11, 0.034, 6.816], [10.02, 0.76, 10.128], [9.737, 6.786, 6.098], [3.894, 9.54, 6.23], [3.393, 9.668, 1.311], [3.504, 5.515, 6.326], [4.619, 5.745, 0.766], [1.27, 7.542, 9.361]], "N": [[9.338, 4.562, 5.148], [5.918, 8.408, 7.843], [10.302, 3.207, 7.462], [2.623, 3.544, 7.613], [0.531, 5.753, 3.049], [7.527, 3.051, 6.709], [3.613, 1.822, 9.869], [5.247, 2.555, 7.925], [5.919, 0.848, 5.775], [1.298, 0.493, 4.75]], "O": [[1.236, 5.705, 7.015], [2.883, 1.488, 2.016], [4.576, 9.924, 3.894], [10.278, 0.214, 7.822], [4.325, 7.519, 2.468], [5.925, 3.803, 10.168], [7.849, 2.096, 0.624], [1.489, 8.789, 2.766], [9.522, 1.816, 5.363], [0.661, 3.006, 3.635], [7.282, 0.377, 8.885], [7.078, 9.802, 3.636], [5.883, 4.465, 2.349], [1.379, 9.558, 10.375], [2.985, 3.946, 1.236], [4.631, 8.097, 10.12], [10.107, 8.599, 4.639], [0.991, 2.598, 0.426], [9.856, 6.522, 0.52], [5.346, 7.318, 5.469], [9.346, 7.209, 8.474], [8.212, 4.895, 9.561], [7.331, 7.168, 10.377], [7.086, 5.911, 6.824], [8.479, 9.574, 0.85], [7.819, 8.251, 6.001], [2.288, 6.528, 0.973], [7.414, 6.897, 3.353], [4.931, 5.902, 8.58], [2.276, 8.178, 5.085], [6.104, 1.766, 3.181], [1.042, 5.004, 9.4], [5.161, 3.55, 5.436], [3.328, 5.275, 4.079], [2.972, 0.961, 7.355], [8.797, 4.119, 2.622], [3.262, 7.741, 7.831], [9.577, 0.847, 2.824], [5.822, 0.058, 0.824]], "Sc": [[7.52, 3.975, 1.033], [1.04, 1.444, 6.792], [1.021, 4.909, 1.022], [5.814, 8.062, 3.608], [2.37, 6.82, 3.119], [6.749, 9.112, 9.98], [7.629, 0.669, 2.009], [6.564, 4.426, 8.318], [5.899, 1.72, 9.864]], "Si": [[4.695, 7.537, 8.604], [5.958, 2.435, 6.4], [9.139, 3.262, 6.24], [10.091, 4.407, 3.615], [1.135, 4.295, 7.937], [2.596, 2.41, 0.68], [0.097, 1.476, 3.987], [6.567, 7.445, 6.61], [1.21, 9.215, 4.338], [5.905, 0.48, 4.139], [8.665, 6.457, 9.766], [3.571, 2.282, 8.222]]}}, "structure_relaxed_by_dft": {"cubic_cell_side_angstrom": 10.385, "positions_angstrom": {"La": [[9.341, 7.938, 2.387], [6.99, 4.828, 4.335], [3.908, 3.112, 3.378], [8.16, 0.061, 6.786], [10.038, 0.766, 10.109], [9.734, 6.778, 6.07], [3.903, 9.536, 6.245], [3.404, 9.659, 1.329], [3.5, 5.478, 6.337], [4.626, 5.729, 0.788], [1.308, 7.52, 9.351]], "N": [[9.309, 4.563, 5.133], [5.915, 8.394, 7.869], [10.241, 3.241, 7.485], [2.521, 3.422, 7.545], [0.565, 5.751, 3.08], [7.487, 3.087, 6.669], [3.6, 1.829, 9.873], [5.222, 2.557, 7.915], [5.91, 0.843, 5.769], [1.305, 0.5, 4.757]], "O": [[1.228, 5.677, 6.98], [2.87, 1.478, 2.009], [4.571, 9.897, 3.887], [10.318, 0.27, 7.815], [4.357, 7.504, 2.472], [5.956, 3.815, 10.132], [7.787, 2.088, 0.613], [1.494, 8.778, 2.796], [9.534, 1.822, 5.399], [0.666, 3.009, 3.662], [7.32, 0.381, 8.879], [7.074, 9.804, 3.626], [5.908, 4.464, 2.326], [1.337, 9.52, 0.012], [2.988, 3.944, 1.269], [4.55, 8.066, 10.119], [10.08, 8.637, 4.649], [0.99, 2.629, 0.431], [9.869, 6.489, 0.521], [5.372, 7.334, 5.459], [9.365, 7.224, 8.486], [8.232, 4.904, 9.536], [7.361, 7.175, 0.014], [7.095, 5.935, 6.834], [8.457, 9.605, 0.847], [7.833, 8.277, 6.025], [2.283, 6.52, 1.006], [7.471, 6.923, 3.372], [4.932, 5.879, 8.601], [2.244, 8.185, 5.131], [6.052, 1.745, 3.159], [1.106, 5.003, 9.386], [5.124, 3.551, 5.431], [3.341, 5.284, 4.096], [2.98, 0.898, 7.389], [8.842, 4.131, 2.565], [3.27, 7.691, 7.803], [9.562, 0.879, 2.835], [5.813, 0.051, 0.778]], "Sc": [[7.529, 3.98, 1.006], [1.065, 1.526, 6.804], [1.019, 4.923, 1.012], [5.852, 8.06, 3.603], [2.376, 6.818, 3.131], [6.785, 9.132, 9.978], [7.623, 0.676, 2.012], [6.575, 4.454, 8.305], [5.926, 1.729, 9.862]], "Si": [[4.687, 7.515, 8.608], [5.929, 2.434, 6.39], [9.112, 3.275, 6.244], [10.095, 4.408, 3.617], [1.106, 4.289, 7.927], [2.588, 2.419, 0.688], [0.101, 1.478, 4.004], [6.577, 7.469, 6.618], [1.199, 9.219, 4.36], [5.891, 0.464, 4.133], [8.68, 6.462, 9.764], [3.556, 2.249, 8.222]]}}, "run_times": ["a learned potential's quench at 7 K/ps in LAMMPS, 4 melts to a run, 4 runs (400 atoms): 3,316 to 3,660 s each on 4 vCPUs (AMD EPYC).", "a learned potential's quench of 6 small cells in LAMMPS (81 atoms): 197 s on 4 vCPUs (AMD EPYC).", "r²SCAN relaxation, 6 runs (76 to 81 atoms): 55 to 160 s each on 16 vCPUs (Intel Xeon).", "r²SCAN single point, 6 runs (76 to 81 atoms): 11 to 17 s each on 16 vCPUs (Intel Xeon).", "HSE06 single point, 6 runs (76 to 81 atoms): 14 to 54 s each on 16 vCPUs (AMD EPYC, Intel Xeon)."]}